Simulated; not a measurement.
{"material": "P4₂/mnm SnO₂(100) on Pnma SnSe(100)", "family": "junctions of semiconductors and insulators", "design": {"substrate": "SnSe", "film": "SnO2", "fit": 1}, "method": "One abrupt interface between two stoichiometric slabs in vacuum, at 0 K, with the film strained to the substrate. Each crystal was relaxed beforehand in r²SCAN+rVV10 in VASP. The learned potential PET-MAD ranked its faces and endings, and with D3 chose the arrangement, and but for a ferromagnet set the film's thinning and inner displacements and each slab's far face, which DFT holds as they are. r²SCAN+rVV10 in our DFT code (PAW, 480 eV, dipole correction) relaxed up to 6 Å on each side of the interface, and the same atoms of each slab alone, for up to three pairs of endings. The values are those of the pair with the highest work of separation less what its two cuts cost in the potential. Band edges are those of the unstrained bulk crystals in HSE06, plus any spin–orbit shift from r²SCAN in VASP, lined up by the atoms' potentials in each slab's middle, and followed to the interface along any field there.", "check_against_measurements": {"summary": "The valence offsets were compared with published measurements on 103 pairs, whatever face was measured, and the conduction offsets on 40, many of them derived from measured gaps. They were 0.91 and 0.93 eV off (root mean square). Half of the valence offsets were within 0.38 eV, but 19 missed by over 1 eV, and the worst by 3.9 eV. Sorted afterwards, those with a face that is said to be made neutral by a partly filled plane, or with a warning of a field, did no better than predicting no change, and those with a gap of over 6 eV were about 1.2 eV off. The work and the dipole are unchecked. About a fifth of the library was added after this comparison: most of its magnets, ordered alloys and semimetals, every crystal of over 24 atoms, and those with Pr, Nd or a noble gas.", "properties": {"valence offset": {"bar": "missed, with a mean error in a change of 0.92 eV, against a bar of 0.35 and 1.76 for predicting no change", "least_change_taken_as_resolved": "0.95 eV"}, "conduction offset": {"bar": "missed, with a mean error in a change of 0.70 eV, against a bar of 0.35 and 1.42 for predicting no change", "least_change_taken_as_resolved": "0.95 eV"}}}, "warnings": ["Nothing tests whether the two crystals would react, or whether this interface could be grown. Other faces, endings or oxygen contents can give very different values."], "caution": "Some of these results are doubtful; see the notes after them.", "substrate": {"formula": "SnSe", "space_group": "Pnma", "lattice_lengths_A": [11.486, 4.112, 4.608], "face": "(100)", "cells_in_the_ending": 1, "outer_planes_before_relaxing": "Sn, Se at 0.3 Å, Se at 2.7 Å", "hse06_gap_eV": 0.98, "spin_orbit_coupling_included": true, "bare_ionisation_energy_eV": 4.73, "bare_electron_affinity_eV": 3.75}, "film": {"formula": "SnO2", "space_group": "P4_2/mnm", "lattice_lengths_A": [4.752, 4.752, 3.205], "face": "(100)", "cells_in_the_ending": 1, "outer_planes_before_relaxing": "O, Sn at 0.9 Å, O at 1.8 Å, O at 2.4 Å", "hse06_gap_eV": 2.85, "spin_orbit_coupling_included": true, "bare_ionisation_energy_eV": 9.35, "bare_electron_affinity_eV": 6.5}, "fit": "4 cells of SnO₂(100) on 3 of SnSe(100), with [010] along [001], in 56.8 Å² and 144 atoms; the film is strained by −3.0% and −3.8% in the plane and +4.3% along its normal", "values": {"valence_offset_eV": -3.57, "conduction_offset_eV": -1.7, "work_of_separation_J_per_m2": 0.4, "shortest_distance_across_A": 2.58, "interface_dipole_eV": 1.05, "alignment": "a broken gap (type III), with the lower conduction edge in SnO₂ and the higher valence edge in SnSe"}, "standard_errors": {"valence_offset_eV": 0.2, "conduction_offset_eV": 0.2}, "definitions": {"valence_offset_eV": "The film's valence edge less the substrate's.", "conduction_offset_eV": "The film's conduction edge less the substrate's.", "work_of_separation_J_per_m2": "The energy to part the interface into two relaxed slabs, with the film still strained.", "shortest_distance_across_A": "The shortest distance between an atom of the substrate and one of the film.", "interface_dipole_eV": "How far joining raises the film's levels against the substrate's, from where a common vacuum level puts them.", "standard_errors": "Rough allowances for tied endings, a field in a slab or charge in r²SCAN's bands. They aren't statistical, and leave out the method's own error."}, "search": ["the learned potential PET-MAD, with D3's dispersion, relaxed 32 placings, and has a work of separation of 0.54 J/m² for this one", "SnSe ends, before relaxing and in one cell of its face, in Sn, Se at 0.3 Å, Se at 2.7 Å", "SnO₂ ends, before relaxing and in one cell of its face, in O, Sn at 0.9 Å, O at 1.8 Å, O at 2.4 Å"], "other_endings": [], "bonding": "shortest distance across 2.58 Å (O–Sn, the film's atom first); contacts within 1.17 times their covalent radii and 0.7 Å of both atoms' shortest: none", "structure": {"cell_A": [[0.0, 4.608, 0.0], [-12.337, 0.0, 0.0], [0.0, 0.0, 56.0]], "symbols": "Sn Se Se Sn Sn Se Se Sn Sn Se Se Sn Sn Se Se Sn Sn Se Se Sn Sn Se Se Sn Sn Se Se Sn Sn Se Se Sn Sn Se Se Sn Sn Se Se Sn Sn Se Se Sn Sn Se Se Sn O Sn O O Sn O O Sn O O Sn O O Sn O O Sn O O Sn O O Sn O O Sn O O Sn O O Sn O O Sn O O Sn O O Sn O O Sn O O Sn O O Sn O O Sn O O Sn O O Sn O O Sn O O Sn O O Sn O O Sn O O Sn O O Sn O O Sn O O Sn O O Sn O O Sn O O Sn O O Sn O", "substrate_atoms": 48, "positions_from_the_learned_potential_A": [[-5.16, 4.13, 6.8], [-7.21, 2.27, 7.11], [-5.16, 4.58, 9.5], [-7.21, 1.81, 9.81], [-5.14, 2.87, 12.57], [-7.2, 0.09, 12.9], [-5.14, 2.39, 15.29], [-7.2, 0.56, 15.63], [-5.14, 4.04, 18.31], [-7.2, 2.22, 18.65], [-5.14, 4.52, 21.03], [-7.2, 1.74, 21.37], [-5.15, 2.92, 24.15], [-7.18, 0.15, 24.33], [-5.13, 2.48, 26.86], [-7.18, 0.62, 27.18], [-1.04, 4.13, 6.8], [-3.1, 2.27, 7.11], [-1.05, 4.58, 9.5], [-3.1, 1.81, 9.81], [-1.03, 2.87, 12.57], [-3.08, 0.09, 12.9], [-1.03, 2.39, 15.29], [-3.08, 0.56, 15.63], [-1.03, 4.04, 18.31], [-3.08, 2.22, 18.65], [-1.03, 4.52, 21.03], [-3.08, 1.74, 21.37], [-1.0, 2.92, 24.14], [-3.08, 0.13, 24.37], [-1.01, 2.49, 26.82], [-3.07, 0.61, 27.14], [-9.27, 4.13, 6.8], [-11.32, 2.27, 7.11], [-9.27, 4.58, 9.5], [-11.33, 1.81, 9.81], [-9.25, 2.87, 12.57], [-11.31, 0.09, 12.9], [-9.25, 2.39, 15.29], [-11.31, 0.56, 15.63], [-9.25, 4.04, 18.31], [-11.31, 2.22, 18.65], [-9.25, 4.52, 21.03], [-11.31, 1.74, 21.37], [-9.21, 2.92, 24.15], [-11.28, 0.14, 24.35], [-9.23, 2.48, 26.87], [-11.29, 0.61, 27.14], [-8.83, 3.35, 49.2], [-10.37, 4.0, 48.15], [-8.83, 0.53, 47.33], [-10.38, 2.77, 46.52], [-8.83, 1.74, 45.67], [-10.38, 0.76, 44.78], [-8.83, 3.06, 44.09], [-10.37, 4.04, 43.2], [-8.83, 0.38, 42.28], [-10.37, 2.69, 41.64], [-8.83, 1.73, 40.72], [-10.37, 0.78, 39.8], [-8.83, 3.08, 39.16], [-10.37, 4.04, 38.24], [-8.83, 0.38, 37.32], [-10.37, 2.69, 36.69], [-8.83, 1.73, 35.76], [-10.37, 0.77, 34.83], [-8.83, 3.04, 34.13], [-10.37, 4.05, 33.3], [-8.83, 0.44, 32.36], [-10.38, 2.85, 31.6], [-8.84, 1.72, 30.81], [-10.39, 1.09, 29.7], [-11.92, 3.35, 49.2], [-1.12, 4.0, 48.15], [-11.92, 0.53, 47.33], [-1.12, 2.77, 46.52], [-11.92, 1.74, 45.67], [-1.12, 0.76, 44.78], [-11.92, 3.06, 44.09], [-1.12, 4.04, 43.2], [-11.92, 0.38, 42.28], [-1.12, 2.69, 41.64], [-11.92, 1.73, 40.72], [-1.12, 0.78, 39.8], [-11.92, 3.08, 39.16], [-1.12, 4.04, 38.24], [-11.92, 0.38, 37.32], [-1.12, 2.69, 36.69], [-11.92, 1.73, 35.76], [-1.12, 0.77, 34.84], [-11.91, 3.04, 34.14], [-1.12, 4.04, 33.31], [-11.91, 0.45, 32.41], [-1.12, 2.85, 31.62], [-11.93, 1.7, 30.84], [-1.12, 1.05, 29.74], [-2.66, 3.35, 49.2], [-4.21, 4.0, 48.15], [-2.66, 0.53, 47.33], [-4.21, 2.77, 46.52], [-2.66, 1.74, 45.67], [-4.21, 0.76, 44.78], [-2.66, 3.06, 44.09], [-4.21, 4.04, 43.2], [-2.66, 0.38, 42.28], [-4.2, 2.69, 41.64], [-2.66, 1.73, 40.72], [-4.2, 0.78, 39.8], [-2.66, 3.08, 39.16], [-4.21, 4.04, 38.24], [-2.66, 0.38, 37.32], [-4.2, 2.69, 36.69], [-2.66, 1.73, 35.76], [-4.21, 0.77, 34.83], [-2.67, 3.04, 34.15], [-4.21, 4.05, 33.3], [-2.66, 0.45, 32.42], [-4.2, 2.85, 31.61], [-2.65, 1.7, 30.85], [-4.19, 1.08, 29.72], [-5.75, 3.35, 49.2], [-7.29, 4.0, 48.15], [-5.75, 0.53, 47.33], [-7.29, 2.77, 46.52], [-5.75, 1.74, 45.67], [-7.29, 0.76, 44.78], [-5.75, 3.06, 44.09], [-7.29, 4.04, 43.2], [-5.75, 0.38, 42.28], [-7.29, 2.69, 41.64], [-5.75, 1.73, 40.72], [-7.29, 0.78, 39.8], [-5.75, 3.08, 39.16], [-7.29, 4.04, 38.24], [-5.75, 0.38, 37.32], [-7.29, 2.69, 36.69], [-5.75, 1.73, 35.76], [-7.29, 0.78, 34.83], [-5.75, 3.04, 34.13], [-7.29, 4.05, 33.29], [-5.75, 0.44, 32.37], [-7.29, 2.84, 31.59], [-5.73, 1.72, 30.82], [-7.28, 1.13, 29.67]], "relaxed_positions_A": [[-5.16, 4.13, 6.8], [-7.21, 2.27, 7.11], [-5.16, 4.58, 9.5], [-7.21, 1.81, 9.81], [-5.14, 2.87, 12.57], [-7.2, 0.09, 12.9], [-5.14, 2.39, 15.29], [-7.2, 0.56, 15.63], [-5.14, 4.04, 18.31], [-7.2, 2.22, 18.65], [-5.14, 4.52, 21.03], [-7.2, 1.74, 21.37], [-5.15, 2.88, 24.16], [-7.19, 0.11, 24.33], [-5.13, 2.42, 26.88], [-7.18, 0.54, 27.14], [-1.04, 4.13, 6.8], [-3.1, 2.27, 7.11], [-1.05, 4.58, 9.5], [-3.1, 1.81, 9.81], [-1.03, 2.87, 12.57], [-3.08, 0.09, 12.9], [-1.03, 2.39, 15.29], [-3.08, 0.56, 15.63], [-1.03, 4.04, 18.31], [-3.08, 2.22, 18.65], [-1.03, 4.52, 21.03], [-3.08, 1.74, 21.37], [-1.01, 2.88, 24.15], [-3.08, 0.1, 24.37], [-1.01, 2.43, 26.85], [-3.07, 0.54, 27.12], [-9.27, 4.13, 6.8], [-11.32, 2.27, 7.11], [-9.27, 4.58, 9.5], [-11.33, 1.81, 9.81], [-9.25, 2.87, 12.57], [-11.31, 0.09, 12.9], [-9.25, 2.39, 15.29], [-11.31, 0.56, 15.63], [-9.25, 4.04, 18.31], [-11.31, 2.22, 18.65], [-9.25, 4.52, 21.03], [-11.31, 1.74, 21.37], [-9.23, 2.88, 24.16], [-11.29, 0.11, 24.36], [-9.23, 2.41, 26.89], [-11.3, 0.54, 27.12], [-8.83, 3.37, 49.16], [-10.37, 4.02, 48.12], [-8.83, 0.56, 47.29], [-10.37, 2.8, 46.49], [-8.83, 1.77, 45.64], [-10.37, 0.79, 44.75], [-8.83, 3.09, 44.06], [-10.37, 4.07, 43.17], [-8.83, 0.41, 42.24], [-10.37, 2.72, 41.61], [-8.83, 1.76, 40.69], [-10.37, 0.81, 39.76], [-8.83, 3.11, 39.13], [-10.37, 4.07, 38.21], [-8.83, 0.41, 37.29], [-10.37, 2.72, 36.65], [-8.83, 1.76, 35.73], [-10.37, 0.78, 34.83], [-8.83, 3.08, 34.13], [-10.37, 4.07, 33.26], [-8.83, 0.49, 32.36], [-10.38, 2.87, 31.58], [-8.84, 1.74, 30.76], [-10.4, 1.05, 29.71], [-11.92, 3.37, 49.16], [-1.12, 4.02, 48.12], [-11.92, 0.56, 47.29], [-1.12, 2.8, 46.49], [-11.92, 1.77, 45.64], [-1.12, 0.79, 44.75], [-11.92, 3.09, 44.06], [-1.12, 4.07, 43.17], [-11.92, 0.41, 42.24], [-1.12, 2.72, 41.61], [-11.92, 1.76, 40.69], [-1.12, 0.81, 39.76], [-11.92, 3.11, 39.13], [-1.12, 4.07, 38.21], [-11.92, 0.41, 37.29], [-1.12, 2.72, 36.65], [-11.92, 1.76, 35.73], [-1.12, 0.78, 34.84], [-11.91, 3.08, 34.14], [-1.12, 4.07, 33.27], [-11.92, 0.49, 32.41], [-1.12, 2.87, 31.59], [-11.93, 1.72, 30.8], [-1.12, 1.0, 29.76], [-2.66, 3.37, 49.16], [-4.21, 4.02, 48.12], [-2.66, 0.56, 47.29], [-4.21, 2.8, 46.49], [-2.66, 1.77, 45.64], [-4.21, 0.79, 44.75], [-2.66, 3.09, 44.06], [-4.2, 4.07, 43.17], [-2.66, 0.41, 42.24], [-4.2, 2.72, 41.61], [-2.66, 1.76, 40.69], [-4.2, 0.81, 39.76], [-2.66, 3.11, 39.13], [-4.2, 4.07, 38.21], [-2.66, 0.41, 37.29], [-4.2, 2.72, 36.65], [-2.66, 1.76, 35.73], [-4.21, 0.78, 34.83], [-2.67, 3.08, 34.14], [-4.21, 4.07, 33.26], [-2.66, 0.49, 32.41], [-4.2, 2.87, 31.58], [-2.66, 1.71, 30.81], [-4.18, 1.03, 29.73], [-5.75, 3.37, 49.16], [-7.29, 4.02, 48.12], [-5.75, 0.56, 47.29], [-7.29, 2.8, 46.49], [-5.75, 1.77, 45.64], [-7.29, 0.79, 44.75], [-5.75, 3.09, 44.06], [-7.29, 4.07, 43.17], [-5.75, 0.41, 42.24], [-7.29, 2.72, 41.61], [-5.75, 1.76, 40.69], [-7.29, 0.81, 39.76], [-5.75, 3.11, 39.13], [-7.29, 4.07, 38.21], [-5.75, 0.41, 37.29], [-7.29, 2.72, 36.65], [-5.75, 1.76, 35.73], [-7.29, 0.79, 34.82], [-5.75, 3.08, 34.13], [-7.29, 4.08, 33.25], [-5.75, 0.49, 32.37], [-7.29, 2.87, 31.57], [-5.74, 1.74, 30.77], [-7.28, 1.1, 29.66]], "largest_force_eV_per_A": 0.026}, "notes_on_the_results": {"warnings": ["The slab of SnO₂ carries a field, by which its levels are put 0.16 eV lower at the interface than in its middle. The values are less sure for that.", "In r²SCAN's narrower gaps the two crystals' bands overlap, so charge that passes between them may make the offsets too small."]}, "run_times": ["structure search with the learned potential PET-MAD and D3 (144 atoms): 372 s on 16 vCPUs (AMD EPYC).", "r²SCAN+rVV10 potentials and edges of a bulk crystal in our DFT code, 2 runs (6 to 8 atoms): 6 to 18 s each on 16 vCPUs (AMD EPYC, Intel Xeon).", "HSE06 band edges of a bulk crystal in our DFT code, 2 runs (6 to 8 atoms): 5 to 15 s each on 16 vCPUs (AMD EPYC).", "r²SCAN+rVV10 relaxation of a slab in our DFT code, 3 runs (48 to 144 atoms): 61 to 556 s each on 16 vCPUs (AMD EPYC, Intel Xeon).", "r²SCAN+rVV10 single point of a slab in our DFT code, 3 runs (48 to 144 atoms): 47 to 214 s each on 16 vCPUs (AMD EPYC)."]}